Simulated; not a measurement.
{"title": "Ordered monolayers of R–NH₂ (R = octadecyl) on bare α-Al₂O₃(0001)", "method": "Plane-wave PAW DFT in VASP 6.6.1, at 0 K with no vibrations. rev-vdW-DF2 relaxed the structures, and r²SCAN+rVV10, optB88-vdW and BEEF-vdW are single points on those. The three vdW-DFs use VASP's recommended PAW datasets at 500 eV, and r²SCAN+rVV10 harder ones at 600 eV. The single points have real-space projectors, a dipole correction and on a metal a finer mesh of k-points than the relaxations. Smearing is Gaussian, of 0.15 eV on a metal and otherwise 0.03, and energies are extrapolated to none. At each density, rigid molecules with extended chains were packed from random starts, the learned potential PET-MAD-S with D3 relaxed and varied the best of those, and DFT relaxed the lowest few. The free molecule is the lowest of up to four conformers, with its chain extended. A second search on the potential began from the lowest arrangements of the heads and their protons that it had found with ethyl tails.", "known_errors": "This kind of calculation missed our marks against measured monolayers, each of which was compared at its measured density, or else at the one with the lowest energy per molecule. For 33 layers the change of work function was off by 0.5 to 0.6 eV (69 to 87%, by the functional), mostly too negative, which is about as poor as guessing one value. Only 8 of those were measured from a clean face, and there rev-vdW-DF2 was off by 0.4 eV (56%). The tilts of 22 were off by 23° (109%), mostly too large. The thicknesses of 13 were off by 18%, and the densities of 18 by 19%, both mostly too small. The energies are unchecked. A second, harder search of 55 random layers found a packing over 0.1 eV lower for 3 of them, by up to 0.3 eV (16%). It moved their changes of work function, which depend strongly on the packing, by about 0.14 eV (12%) on average, and by up to 1.6 eV. Finer k-points moved 16 layers' energies by at most 0.02 eV (0.3% on average). The layer is a perfect crystal with at most three molecules in its cell, on a flat face. So small a cell can space the heads unevenly, which overstates a layer's crowding. A real layer has disordered chains, domains and pinholes, and may rebuild the face, as thiolates do on Cu, Ag and Au by binding adatoms. The search started from the stated form of the head, with acidic protons free to move, so another form may be lower. No barrier to forming the layer, or to its falling apart, was calculated. The energies leave out the entropy that a gas loses on binding, and any solvent, so they don't by themselves say which density forms. ", "face": {"name": "bare α-Al₂O₃(0001)", "made": "The slab was cut from the bulk crystal, with 4 Al–O₃–Al layers, of which the lowest is held. Its back is bare and relaxed. It keeps the lattice constants of r²SCAN+rVV10, and was relaxed again in each layer's own cell."}, "molecule": {"formula": "C₁₈H₃₉N", "smiles": "NCCCCCCCCCCCCCCCCCC", "R": "octadecyl"}, "equation": "R–NH₂ → RNH₂*", "notation": "* marks what is on the face, and a negative energy is downhill from the clean face and the gas. A tilt is from the face's normal, and the thickness runs from the clean face's highest atom to each molecule's highest, both other than H, and is averaged over the cell's molecules. The change of work function is that of the vacuum level over the face, against that under the slab. It leaves out band bending.", "layers": [{"molecules_per_nm²": 5.11, "area_per_molecule_Å²": 19.6, "molecules_in_the_cell": 1, "k_points": "4×4", "energy_of_the_equation_per_molecule_eV": {"rev-vdW-DF2": -2.79, "r²SCAN+rVV10": -2.9, "optB88-vdW": -3.51, "BEEF-vdW": -2.13}, "energy_per_area_in_rev-vdW-DF2_eV_per_nm²": -14.3, "change_of_work_function_eV": {"rev-vdW-DF2": -3.62, "r²SCAN+rVV10": -3.66, "optB88-vdW": -3.65, "BEEF-vdW": -3.64}, "tilt_of_each_tail_degrees": [30], "thickness_Å": 21.9, "gauche_bonds_within_the_cell's_tails": 0, "each_molecule's_bonds_to_the_face_Å": ["N–Al 2.03"], "packings_relaxed_with_the_potential": 218, "DFT's_other_packings_above_it_eV_per_molecule": [0.0, 0.09]}, {"molecules_per_nm²": 3.41, "area_per_molecule_Å²": 29.3, "molecules_in_the_cell": 2, "k_points": "2×4", "energy_of_the_equation_per_molecule_eV": {"rev-vdW-DF2": -3.19, "r²SCAN+rVV10": -3.31, "optB88-vdW": -3.86, "BEEF-vdW": -2.67}, "energy_per_area_in_rev-vdW-DF2_eV_per_nm²": -10.9, "change_of_work_function_eV": {"rev-vdW-DF2": -2.07, "r²SCAN+rVV10": -2.06, "optB88-vdW": -2.09, "BEEF-vdW": -2.08}, "tilt_of_each_tail_degrees": [53, 53], "thickness_Å": 15.7, "gauche_bonds_within_the_cell's_tails": 0, "each_molecule's_bonds_to_the_face_Å": ["N–Al 2.00", "N–Al 2.04"], "packings_relaxed_with_the_potential": 236, "DFT's_other_packings_above_it_eV_per_molecule": [0.01, 0.02]}, {"molecules_per_nm²": 2.56, "area_per_molecule_Å²": 39.1, "molecules_in_the_cell": 1, "k_points": "2×4", "energy_of_the_equation_per_molecule_eV": {"rev-vdW-DF2": -3.25, "r²SCAN+rVV10": -3.38, "optB88-vdW": -3.91, "BEEF-vdW": -2.79}, "energy_per_area_in_rev-vdW-DF2_eV_per_nm²": -8.3, "change_of_work_function_eV": {"rev-vdW-DF2": -1.72, "r²SCAN+rVV10": -1.7, "optB88-vdW": -1.74, "BEEF-vdW": -1.73}, "tilt_of_each_tail_degrees": [63], "thickness_Å": 12.3, "gauche_bonds_within_the_cell's_tails": 0, "each_molecule's_bonds_to_the_face_Å": ["N–Al 1.98"], "packings_relaxed_with_the_potential": 240, "DFT's_other_packings_above_it_eV_per_molecule": [0.01, 0.03]}], "between_the_densities": {"molecules_per_nm²_with_the_lowest_energy_per_molecule": {"rev-vdW-DF2": 2.56, "r²SCAN+rVV10": 2.56, "optB88-vdW": 2.56, "BEEF-vdW": 2.56}, "one_density_is_within_0.05_eV_of_the_lowest_in_every_method": true, "energy_of_each_added_molecule_eV": {"from 2.56 to 3.41 per nm²": {"rev-vdW-DF2": -3.0, "r²SCAN+rVV10": -3.1, "optB88-vdW": -3.7, "BEEF-vdW": -2.3}, "from 3.41 to 5.11 per nm²": {"rev-vdW-DF2": -2.0, "r²SCAN+rVV10": -2.1, "optB88-vdW": -2.8, "BEEF-vdW": -1.0}}, "note": "An added molecule's energy is a small difference between two layers, which magnifies their errors several times."}, "structure_of_one_layer": {"molecules_per_nm²": 5.11, "cell_Å": [[4.491, -1.556, 0.0], [-0.898, 4.668, 0.0], [0.0, 0.0, 54.0]], "atoms_Å": ["Al 0.00 0.00 1.00 held", "O 2.92 -0.97 1.14 held", "O 3.87 1.45 1.14 held", "O 1.30 1.07 1.14 held", "Al 0.90 2.59 2.00 held", "Al 2.69 0.52 2.30", "O 0.61 4.05 3.29", "O -0.22 1.62 3.30", "O 2.30 2.11 3.30", "Al -0.00 0.00 4.19", "Al 0.90 2.59 4.63", "O -0.61 3.23 5.51", "O 1.12 0.96 5.51", "O 2.18 3.60 5.51", "Al 2.69 0.53 6.50", "Al -0.01 0.01 6.78", "O 2.47 2.02 7.66", "O 1.49 -0.39 7.78", "O 4.07 -0.01 7.65", "Al 0.89 2.60 8.03", "N 0.95 1.88 9.93", "C -0.30 1.91 10.70", "C -0.22 1.20 12.05", "C -1.52 1.29 12.86", "C -1.42 0.65 14.24", "C -2.71 0.76 15.05", "C -2.61 0.12 16.44", "C -3.89 0.24 17.25", "C -3.79 -0.40 18.64", "C -5.07 -0.29 19.46", "C -4.96 -0.92 20.85", "C -6.25 -0.81 21.66", "C -6.14 -1.44 23.05", "C -7.42 -1.31 23.87", "C -7.31 -1.93 25.27", "C -8.59 -1.80 26.10", "C -8.47 -2.40 27.50", "C -9.74 -2.27 28.33", "C -9.59 -2.84 29.74", "H 1.16 0.92 9.55", "H 1.76 2.17 10.48", "H -1.07 1.49 10.04", "H -0.57 2.97 10.85", "H 0.05 0.14 11.89", "H 0.60 1.64 12.65", "H -2.34 0.83 12.28", "H -1.79 2.36 12.97", "H -0.59 1.11 14.80", "H -1.15 -0.42 14.13", "H -3.54 0.29 14.49", "H -2.98 1.83 15.15", "H -1.78 0.60 17.00", "H -2.33 -0.94 16.33", "H -4.72 -0.24 16.70", "H -4.17 1.30 17.36", "H -3.51 -1.47 18.53", "H -2.95 0.07 19.19", "H -5.34 0.78 19.57", "H -5.90 -0.76 18.90", "H -4.69 -1.99 20.74", "H -4.13 -0.45 21.40", "H -6.52 0.26 21.76", "H -7.08 -1.29 21.11", "H -5.31 -0.96 23.61", "H -5.87 -2.50 22.96", "H -8.26 -1.79 23.32", "H -7.69 -0.24 23.97", "H -6.47 -1.46 25.81", "H -7.05 -3.00 25.18", "H -8.86 -0.73 26.18", "H -9.43 -2.27 25.56", "H -7.63 -1.92 28.03", "H -8.20 -3.47 27.41", "H -10.01 -1.20 28.40", "H -10.57 -2.76 27.81", "H -8.78 -2.33 30.30", "H -9.33 -3.91 29.71", "H -10.52 -2.74 30.32"]}, "run_times": ["rev-vdW-DF2 relaxation of a molecule in VASP, with the learned potential PET-MAD-S choosing the steps, 2 runs (58 atoms): 467 to 495 s each on 32 vCPUs (AMD EPYC).", "single points of a molecule in VASP, in rev-vdW-DF2, optB88-vdW, BEEF-vdW (58 atoms): 461 s on 32 vCPUs (AMD EPYC).", "single points of a molecule in VASP, in r²SCAN+rVV10 (58 atoms): 605 s on 32 vCPUs (AMD EPYC).", "search over packings with the learned potential PET-MAD-S and D3, 12 runs (30 to 98 atoms): 122 to 581 s each on 16 vCPUs (AMD EPYC, Intel Xeon).", "rev-vdW-DF2 relaxation in VASP, with the learned potential PET-MAD-S choosing the steps, 11 runs (60 to 176 atoms): 852 to 5,576 s each on 32 vCPUs (AMD EPYC, Intel Xeon).", "rev-vdW-DF2 relaxation in VASP, with the learned potential PET-MAD-S choosing the steps, 4 runs (20 to 40 atoms): 391 to 1,478 s each on 16 vCPUs (AMD EPYC, Intel Xeon).", "single points in VASP, in rev-vdW-DF2, optB88-vdW, BEEF-vdW, 4 runs (60 to 176 atoms): 683 to 1,617 s each on 32 vCPUs (AMD EPYC).", "single points in VASP, in r²SCAN+rVV10, 6 runs (20 to 176 atoms): 403 to 2,005 s each on 32 vCPUs (AMD EPYC, Intel Xeon).", "single points in VASP, in rev-vdW-DF2, with spin, 3 runs (78 to 176 atoms): 501 to 1,090 s each on 32 vCPUs (AMD EPYC).", "single points in VASP, in rev-vdW-DF2, optB88-vdW, BEEF-vdW, 2 runs (20 to 40 atoms): 456 to 851 s each on 16 vCPUs (AMD EPYC).", "search over packings with the learned potential PET-MAD-S and D3, 6 runs (80 to 176 atoms): 302 to 1,051 s each on 32 vCPUs (AMD EPYC, Intel Xeon)."]}